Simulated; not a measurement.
{"formula": "Mn3Sn", "space_group": "Pmmn", "property": "plasma frequency and Fermi velocity", "method": {"name": "r²SCAN", "program": "The DFT code and BoltzTraP2 26.3.1", "known_error": "In our tests on 28 metals, its plasma frequencies missed the measured ones by 13% in the median and were mostly too high, most of all in the magnets Fe and FeSn, at 1.7 and 2.6 times the measured."}, "notes": ["BoltzTraP2 interpolated the bands from 270 irreducible k-points. The sums over the Fermi surface are at 300 K, without spin–orbit coupling. The plasma frequency is Drude's, unscreened. All electrons are taken to have one mean free path λ, which isn't calculated. Correlations that make electrons heavier are left out.", "These are the figures of the magnetic order that is given, and can change much with that order.", "The remaining notes are on the crystal's structure and ground state.", "r²SCAN can give a metal moments that are too large, or that the real one lacks, and can choose the wrong order.", "r²SCAN's large moments on Mn made several metals' volumes over 5% too large in our tests."], "caution": "The crystal's structure or ground state is in some doubt; see the notes after the results.", "structure": {"origin_choice": 2, "cell": {"a": 4.68, "b": 5.731, "c": 4.84}, "sites": [["Mn", "2a", 0.25, 0.25, 0.1975], ["Mn", "4e", 0.25, 0.0012, 0.6795], ["Sn", "2b", 0.25, 0.75, 0.1831]], "relaxed_in": "r²SCAN", "starting_structure": "a guess, made by putting other elements into another crystal's structure, and relaxing or resizing it with learned potentials"}, "values": {"plasma_frequency_eV": 2.69, "rms_fermi_velocity_1e5_m_per_s": 2.51, "resistivity_times_mean_free_path_1e-16_ohm_m2": 19.1, "lowest_plasma_frequency_eV": 2.33, "highest_plasma_frequency_eV": 3.12, "resistivity_times_mean_free_path_along_best_axis_1e-16_ohm_m2": 13.8, "resistivity_times_mean_free_path_along_worst_axis_1e-16_ohm_m2": 28.1, "spin_polarisation_of_current_percent": -37}, "ground_state": {"method": "r²SCAN", "program": "dft", "energy_above_hull_meV_per_atom": 12, "magnetic_order": "ferrimagnetic", "kind_of_order_is_decided_in_this_method": false}, "notes_on_the_results": {"notes": ["The plasma frequency is 3.12 eV along b, 2.56 along a and 2.33 along c, with a root mean square of 2.69.", "The resistivity times λ is 13.8 × 10⁻¹⁶ Ω m² along b, 20.2 along a and 28.1 along c, with a harmonic mean of 19.1.", "The mean plasma frequency is 1.51 eV for the majority spin and 2.23 eV for the minority spin, which add in squares. In these sums the two spins have 0.13 and 0.58 states per eV and atom, with root-mean-square velocities of 3.26 and 2.30 × 10⁵ m/s. With one relaxation time, the current's spin polarisation is 37%, in favour of the minority spin.", "The remaining notes are on the crystal's structure and ground state.", "The crystal lies 12 meV per atom above another structure of this formula, one built by analogy with a form of Ni₃Sn, in space group Pm-3m.", "The magnetic order is undecided, since the lowest states are too close to rank with confidence."]}, "run_times": {"this_property": ["r²SCAN single point with band energies, 3 runs (8 atoms, 768 k-points, spin-polarised): from 13 s (bands at 108 k-points) to 21 s (bands at 320 k-points) on 16 vCPUs (AMD EPYC), summing to 52 s.", "BoltzTraP2, band interpolation and Boltzmann transport, 2 runs (8 atoms): 4 s (11 bands, 108 irreducible k-points) and 4 s (12 bands, 270 irreducible k-points) on 4 vCPUs (AMD EPYC).", "Together these used 14 vCPU-minutes."]}}